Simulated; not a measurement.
{"property": "local vibrational modes of a defect", "host": "litharge-type SnO", "formula": "SnO", "defect": "N on a site of O paired with a vacancy of O", "symbol": "N_O–v_O", "charge": "-1", "space_group_of_the_host": "P4/nmm", "series": ["Local modes of N on a site of O paired with another defect, in litharge-type SnO", "Local modes of N_O–v_O in litharge-type SnO, by charge", "Local modes of N_O–v_O(-1) across hosts"], "method": "Every value is calculated by DFT, and not measured, in the plane-wave PAW program VASP 6.6.1, and is in the meta-GGA r²SCAN unless it's under another method's name. The cell has 72 sites, on the lattice of r²SCAN in our DFT code, with one mean-value k-point, a cutoff of 500 eV and the PAW files N_GW_new, O_GW_new and Sn_d. Its charge has a uniform background, and its forces no correction for that. Each run began with a rough one in PBEsol, from neutral atoms, whose mismatch in charge can set off a BRMIX warning there. The form and spin that it starts from were the lowest at this charge in HSE06, in a search of many sites, shapes and spins in our DFT code, on an earlier build, in which this charge is stable for some Fermi levels. That leaves out states whose carrier spreads into the host's bands. Such a search misses a lower form in about 4% of cases. r²SCAN relaxed that start, and moved the light atom (N#1) by ±0.02 Å along three axes. The other force constants began as the perfect supercell's in r²SCAN, with guessed springs for new bonds. Those that a local mode needs were then calculated, by further moves along it, until at least 95% of it lay along calculated moves. That analysis is by our own code. To compare methods, the screened hybrid HSE06 and the GGAs PBEsol and RPBE were each set to relax the defect in that cell, and to move it there along the highest of those modes, up to three (only the highest of a degenerate set), allowing for a small change in their shape. All keep that one lattice. Each method's own would change its values. There is no dispersion term, spin–orbit coupling, temperature or zero-point expansion of the lattice.", "lab_check": "For modes of heavier atoms, r²SCAN passed a check against 45 measured lines in semiconductors, with none in an oxide. It found no mode for one. Its harmonic values of the rest were 2.0% off on average and 9% at worst, and its changes between defects in one host were 8% off, with the right sign in 269 of the 270 that were over 3%. HSE06 was about 2% off, and PBEsol and RPBE 3 to 4% too low. Over both H and heavier atoms, 45 isotope shifts were 4.6% off. Most of the measured lines were read in abstracts, reviews and tables, and no mode in a gap of the host's bands was among them.", "known_error": "In 95 defects in oxides, nitrides and other crystals with wide gaps, a cell of about twice this size changed local modes by 0.5% on average and 2.6% at most, but for one that relaxed otherwise. A 2×2×2 k-mesh changed those of about 120 defects by 0.2% on average and 3% at most. Harder PAW files at 950 eV changed 115 defects' modes by 0.5% on average and 7% at most. Moving every atom changed three defects' by at most 0.2%. A mode near a band's edge can count as local in one cell and not in another, and one can be missed if it's weakly localised, above all in a gap, or if it lies mostly on a displaced neighbour. Under 1,000 cm⁻¹ HSE06's values, which come from its forces, are now and then rough. ", "definitions": "A local mode here lies outside the perfect crystal's phonon bands (over 1% above their top, or in a gap and 2.5% clear of them), and has at least 30% of its kinetic energy on the light atoms and their neighbours. The defect's other atoms may have modes of their own, which are given apart, and only where they were calculated and lie over 2% above the bands. The point group is that of the atoms within about 3 Å of the defect, to 0.05 Å. Modes that it makes degenerate are given as one, at their mean, since the cell's shape and its k-points can split them, and can lower the point group too. Wavenumbers are harmonic unless they're called anharmonic, and are for each element's commonest isotope. Whether a mode shows in infrared absorption or Raman scattering isn't calculated. A light atom's force constants and own wavenumbers are with every other atom held, along its three principal axes, and aren't lines of a spectrum. Its quartiles are those of the wavenumbers among which its kinetic energy along that axis is shared once all atoms move. Inside the host's bands these are rough, since they rest mostly on the perfect crystal's force constants, and are no sharp lines. A small v is a vacancy.", "notes": ["The perfect host's force constants were calculated with the PAW file Sn_d_GW in place of Sn_d.", "In the search this charge was stable over less than 0.15 eV of Fermi levels in HSE06, so it may not occur in equilibrium."], "structure_in_r²SCAN": {"shape": "One N lies on a 4-fold site of O, with 4 Sn at 2.16 to 2.20 Å and 3 O at 2.78 to 2.79 Å. A 4-fold site of O is empty, 2.64 Å from the N.", "point_group": "C1, but within 0.15 Å of C2", "atoms_Å": {"N#1": "0.000 0.000 0.000", "Sn#2": "-0.013 1.799 -1.190", "Sn#3": "1.831 0.012 1.145", "Sn#4": "-0.015 -1.878 -1.121", "Sn#5": "-1.896 0.014 1.107", "O#6": "1.920 -2.021 0.020", "O#7": "-2.007 1.917 -0.118"}, "largest_force_left_eV/Å": 0.007}, "electrons_in_r²SCAN": {"net_spin_μB": 0, "least_gap_within_one_spin_at_the_k_point_eV": 0.9, "energies_of_other_net_spins_above_it_unrelaxed_eV": {"2 μB": 0.83}}, "top_of_the_host's_phonon_bands_in_r²SCAN": "535 cm⁻¹, from the force constants of a perfect cell of 120 sites. Those lack the long-range field of the longest longitudinal optical waves, which may lie higher, or in a gap. Without that field a gap among the optical bands can also close, and a mode in it then isn't listed.", "local_modes": [{"r²SCAN_wavenumber_cm⁻¹": 563, "degeneracy": 1, "lies": "5% above the host's phonon bands, but so near them that the longest longitudinal optical waves, which the cell lacks, may reach it", "shares_of_its_kinetic_energy": {"N#1": 0.74, "O#7": 0.09, "O#6": 0.08}, "moves_for_a_longest_of_1": {"N#1": "0.70 -0.70 0.10", "O#6": "-0.21 0.23 -0.04", "O#7": "-0.27 0.19 -0.03"}, "changes_of_bonds_with_those_moves": {"N#1–Sn#2": 0.67, "N#1–Sn#3": -0.67, "N#1–Sn#4": -0.57, "N#1–Sn#5": 0.59}, "direction_of_N#1's_move": "84° from the c axis", "isotopes_in_r²SCAN": [{"change": "¹⁵N in place of ¹⁴N at N#1", "wavenumber_cm⁻¹": 549, "shift_cm⁻¹": -13.5}], "by_method_cm⁻¹": {"r²SCAN": 563, "HSE06": 564, "PBEsol": 543, "RPBE": 561}, "methods'_range_as_%_of_their_mean": 3.9}], "light_atoms_in_r²SCAN": [{"atom": "N#1", "neighbours_Å": {"Sn#2": 2.157, "Sn#3": 2.16, "Sn#4": 2.187, "Sn#5": 2.196}, "principal_axes": [{"axis": "-0.70 0.69 -0.17", "force_constant_eV/Å²": 14.1, "own_wavenumber_cm⁻¹": 523, "quartiles_cm⁻¹": [520, 560, 560]}, {"axis": "0.69 0.72 0.09", "force_constant_eV/Å²": 11.7, "own_wavenumber_cm⁻¹": 477, "quartiles_cm⁻¹": [430, 530, 530]}, {"axis": "-0.19 0.05 0.98", "force_constant_eV/Å²": 10.2, "own_wavenumber_cm⁻¹": 445, "quartiles_cm⁻¹": [440, 460, 480]}]}], "bonds_by_method_Å": {"mean from N#1 to Sn#2, Sn#3, Sn#4 and Sn#5": {"r²SCAN": 2.175, "HSE06": 2.17, "PBEsol": 2.179, "RPBE": 2.205}}, "host_crystal": {"primitive_cell_Å": ["3.8079 0.0000 0.0000", "0.0000 3.8079 0.0000", "0.0000 0.0000 4.9387"], "supercell_matrices": {"72 sites": [[-1, 1, -2], [3, 0, 0], [-1, -3, 0]]}}, "run_times": ["r²SCAN relaxation, force constants and local modes, in VASP, in the small cell (71 atoms): 3,007 s on 16 vCPUs (AMD EPYC).", "HSE06 relaxation and displacements, in VASP, in the small cell (71 atoms): 3,098 s on 32 vCPUs (AMD EPYC).", "PBEsol relaxation and displacements, in VASP, in the small cell (71 atoms): 564 s on 16 vCPUs (Intel Xeon).", "RPBE relaxation and displacements, in VASP, in the small cell (71 atoms): 1,896 s on 16 vCPUs (AMD EPYC).", "r²SCAN single point at another spin, in VASP, in the small cell (71 atoms): 286 s on 16 vCPUs (AMD EPYC)."]}